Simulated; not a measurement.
{"property": "local vibrational modes of a defect", "host": "β-Ga₂O₃", "formula": "Ga2O3", "defect": "C on a site of O paired with Ge on a site of Ga", "symbol": "C_O–Ge_Ga", "charge": "-1", "space_group_of_the_host": "C2/m", "series": ["Local modes of C on a site of O paired with another defect, in β-Ga₂O₃", "Local modes of C_O–Ge_Ga in β-Ga₂O₃, by charge", "Local modes of C_O–Ge_Ga(-1) across hosts"], "method": "Every value is calculated by DFT, and not measured, in the plane-wave PAW program VASP 6.6.1, and is in the meta-GGA r²SCAN unless it's under another method's name. The cell has 80 sites, on the lattice of r²SCAN in our DFT code, with one mean-value k-point, a cutoff of 500 eV and the PAW files C_GW_new, Ga_d_GW, Ge_d and O_GW_new. Its charge has a uniform background, and its forces no correction for that. Each run began with a rough one in PBEsol, from neutral atoms, whose mismatch in charge can set off a BRMIX warning there. The form and spin that it starts from were the lowest at this charge in HSE06, in a search of many sites, shapes and spins in our DFT code, on an earlier build, in which this charge is stable for some Fermi levels. That leaves out states whose carrier spreads into the host's bands. Such a search misses a lower form in about 4% of cases. r²SCAN relaxed that start, and moved the light atom (C#1) by ±0.02 Å along three axes. The other force constants began as the perfect supercell's in r²SCAN, with guessed springs for new bonds. Those that a local mode needs were then calculated, by further moves along it, until at least 95% of it lay along calculated moves. That analysis is by our own code. To compare methods, the screened hybrid HSE06 and the GGAs PBEsol and RPBE were each set to relax the defect in that cell, and to move it there along the highest of those modes, up to three (only the highest of a degenerate set), allowing for a small change in their shape. All keep that one lattice. Each method's own would change its values. There is no dispersion term, spin–orbit coupling, temperature or zero-point expansion of the lattice.", "lab_check": "For modes of heavier atoms, r²SCAN passed a check against 45 measured lines in semiconductors, with none in an oxide. It found no mode for one. Its harmonic values of the rest were 2.0% off on average and 9% at worst, and its changes between defects in one host were 8% off, with the right sign in 269 of the 270 that were over 3%. HSE06 was about 2% off, and PBEsol and RPBE 3 to 4% too low. Over both H and heavier atoms, 45 isotope shifts were 4.6% off. Most of the measured lines were read in abstracts, reviews and tables, and no mode in a gap of the host's bands was among them.", "known_error": "In 95 defects in oxides, nitrides and other crystals with wide gaps, a cell of about twice this size changed local modes by 0.5% on average and 2.6% at most, but for one that relaxed otherwise. A 2×2×2 k-mesh changed those of about 120 defects by 0.2% on average and 3% at most. Harder PAW files at 950 eV changed 115 defects' modes by 0.5% on average and 7% at most. Moving every atom changed three defects' by at most 0.2%. A mode near a band's edge can count as local in one cell and not in another, and one can be missed if it's weakly localised, above all in a gap, or if it lies mostly on a displaced neighbour. Under 1,000 cm⁻¹ HSE06's values, which come from its forces, are now and then rough. ", "definitions": "A local mode here lies outside the perfect crystal's phonon bands (over 1% above their top, or in a gap and 2.5% clear of them), and has at least 30% of its kinetic energy on the light atoms and their neighbours. The defect's other atoms may have modes of their own, which are given apart, and only where they were calculated and lie over 2% above the bands. The point group is that of the atoms within about 3 Å of the defect, to 0.05 Å. Modes that it makes degenerate are given as one, at their mean, since the cell's shape and its k-points can split them, and can lower the point group too. Wavenumbers are harmonic unless they're called anharmonic, and are for each element's commonest isotope. Whether a mode shows in infrared absorption or Raman scattering isn't calculated. A light atom's force constants and own wavenumbers are with every other atom held, along its three principal axes, and aren't lines of a spectrum. Its quartiles are those of the wavenumbers among which its kinetic energy along that axis is shared once all atoms move. Inside the host's bands these are rough, since they rest mostly on the perfect crystal's force constants, and are no sharp lines. A small v is a vacancy.", "structure_in_r²SCAN": {"shape": "One C lies on a 4-fold site of O, with 1 Ge at 1.81 Å and 3 Ga at 1.95 to 1.98 Å. One Ge lies on a 4-fold site of Ga, with 1 C at 1.81 Å and 3 O at 1.81 to 1.82 Å. Those two atoms are 1.81 Å apart.", "point_group": "Cs", "atoms_Å": {"C#1": "0.000 0.000 0.000", "Ge#2": "1.302 0.008 -1.263", "Ga#3": "-1.795 0.002 -0.757", "Ga#4": "-0.148 1.452 1.333", "Ga#5": "-0.151 -1.457 1.337"}, "largest_force_left_eV/Å": 0.004}, "electrons_in_r²SCAN": {"net_spin_μB": 0, "least_gap_within_one_spin_at_the_k_point_eV": 2.72, "energies_of_other_net_spins_above_it_unrelaxed_eV": {"2 μB": 2.93}}, "top_of_the_host's_phonon_bands_in_r²SCAN": "809 cm⁻¹, from the force constants of a perfect cell of 170 sites. Those lack the long-range field of the longest longitudinal optical waves, which may lie higher, or in a gap. Without that field a gap among the optical bands can also close, and a mode in it then isn't listed.", "local_modes": [{"r²SCAN_wavenumber_cm⁻¹": 955, "degeneracy": 1, "lies": "18% above the host's phonon bands", "motion": "It mainly stretches Ge#2–C#1.", "shares_of_its_kinetic_energy": {"C#1": 0.89, "Ge#2": 0.05}, "moves_for_a_longest_of_1": {"C#1": "-0.72 0.00 0.70", "Ge#2": "0.07 0.00 -0.07"}, "changes_of_bonds_with_those_moves": {"C#1–Ge#2": 1.09, "C#1–Ga#3": -0.41, "C#1–Ga#4": -0.55, "C#1–Ga#5": -0.55}, "isotopes_in_r²SCAN": [{"change": "¹³C in place of ¹²C at C#1", "wavenumber_cm⁻¹": 921, "shift_cm⁻¹": -33.1}], "by_method_cm⁻¹": {"r²SCAN": 955, "HSE06": 955, "PBEsol": 926, "RPBE": 950}, "methods'_range_as_%_of_their_mean": 3.0}], "light_atoms_in_r²SCAN": [{"atom": "C#1", "neighbours_Å": {"Ge#2": 1.814, "Ga#3": 1.948, "Ga#4": 1.977, "Ga#5": 1.983}, "principal_axes": [{"axis": "-0.71 0.00 0.70", "force_constant_eV/Å²": 36.8, "own_wavenumber_cm⁻¹": 913, "quartiles_cm⁻¹": [950, 950, 950]}, {"axis": "-0.70 -0.03 -0.71", "force_constant_eV/Å²": 21.3, "own_wavenumber_cm⁻¹": 695, "quartiles_cm⁻¹": [660, 720, 770]}, {"axis": "-0.02 1.00 -0.02", "force_constant_eV/Å²": 18.0, "own_wavenumber_cm⁻¹": 639, "quartiles_cm⁻¹": [620, 650, 700]}]}], "bonds_by_method_Å": {"C#1–Ge#2": {"r²SCAN": 1.814, "HSE06": 1.817, "PBEsol": 1.821, "RPBE": 1.813}}, "host_crystal": {"primitive_cell_Å": ["0.0000 3.0398 0.0000", "-1.3888 0.0000 5.6410", "6.1283 -1.5199 0.0022"], "supercell_matrices": {"80 sites": [[-1, 1, -1], [2, 0, -1], [-3, -1, -1]]}}, "run_times": ["r²SCAN relaxation, force constants and local modes, in VASP, in the small cell (80 atoms): 2,683 s on 16 vCPUs (AMD EPYC).", "HSE06 relaxation and displacements, in VASP, in the small cell (80 atoms): 3,013 s on 32 vCPUs (AMD EPYC).", "PBEsol relaxation and displacements, in VASP, in the small cell (80 atoms): 596 s on 16 vCPUs (AMD EPYC).", "RPBE relaxation and displacements, in VASP, in the small cell (80 atoms): 402 s on 16 vCPUs (AMD EPYC).", "r²SCAN single point at another spin, in VASP, in the small cell (80 atoms): 417 s on 16 vCPUs (Intel Xeon)."]}